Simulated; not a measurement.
{"subject": "The ideal tensile strength of the Σ3 (111)[1-10] symmetric tilt boundary of Mo (bcc), with Si in place of Mo", "series": ["Tensile strength of the Σ3 (111)[1-10] symmetric tilt boundary of Mo (bcc) with guests, at 5.8 atoms per nm²", "Tensile strength of grain boundaries of Mo (bcc) with Si"], "method": "Plane-wave PAW DFT in VASP 6.6.1 (our patched build, which its runs name), at 0 K, without vibrations or spin–orbit coupling. A periodic bicrystal is stretched along its boundaries' normal, with its width held at the bulk's and no shear strain, and its atoms are relaxed at each step. The strength is the highest normal stress on that path. r²SCAN, PBEsol and RPBE each have a path of their own, on their own lattice and with their own random shaking. The cell is too small for a crack or a dislocation to start locally, so this is an ideal strength, far above a real one. The cell has 30 sites, is 4.5 Å across at its narrowest, and has two equivalent boundaries about 14 Å apart. Their starting form was proposed by a search on potentials, relaxed by DFT in our DFT code, and scaled to VASP's lattice. Strains count from that clean cell's height. Each boundary has one Si atom for every 0.17 nm², started at the site that was lowest for it in a wider cell, though another may be lower at this coverage. Whether so much would gather there isn't tested. A large guest's path starts compressed, and that of a small one on a site may start stretched. The clean boundary is pulled in the same cell, which may be wider than its smallest repeat, and so weaker. The steps are of 3% strain, until the stress has fallen by a fifth, or for three steps after its highest. Two more, of 1.5% and 0.75%, then start from the highest point so far. Each step's start is shaken by 0.02 Å, and relaxed without symmetry, by an optimiser of ours, to 0.008 eV/Å, or until its stress is 30% under the highest. So a stress that is marked as not fully relaxed shows only where we stopped, and might have fallen to nothing. No test for saddles follows, and the highest point usually lies slightly past an instability. The datasets are Mo_sv and Si, the cutoff is 450 eV, and the Gaussian smearing is 0.15 eV. The bicrystal's mesh is 7×7×1. Stresses are corrected for the basis's own (Pulay) stress, which was found from the bulk's energies, and is +0.2 GPa in r²SCAN. The k-points that are listed for the lattice's runs are counted before the crystal's symmetry reduced them. The paths have no spin. r²SCAN's highest point is also solved from a start with parallel moments on its transition metals, though a rough first run in PBEsol can remove weak ones.", "known_errors": "In our tests, other shaking and a finer k-mesh changed 15 strengths of six boundaries by a median 2%, but one by over 10% (Cu with Bi), and moved Cu's stresses before the peak by up to 9% of its strength, and Al's by about 5%. Merely rerunning an Ir boundary that rearranges changed its strength by up to 12%. Doubling the cell's narrow side lowered the strength of Mo's Σ5 (310) by 11%, and made the Σ3 (111) of Mo and W give way sooner too, but didn't change that of NiAl's Σ5 (310). A second code, our DFT code, with the unstretched cell's height and shear relaxed, gave seven r²SCAN strengths from 5% lower to 0.5% higher. ", "lab_check": "This sort passed its lab check, of the sign of a guest's effect in metals, but with no margin. By the median of two or three boundaries, r²SCAN had the right sign for 36 of 37 pairs of guest and metal that mechanical tests find embrittled, and for 4 of 6 that they find strengthened. Three of those six changes are within 2% of zero, and it wrongly has Th weaken Ir by about 30%. Two more pairs had too few values. Most of the measurements are loose, and the strengths' sizes are unchecked.", "the_clean_boundary": {"strain_percent_and_stress_GPa": {"r²SCAN": [[0.0, -0.2], [3.0, 8.7], [6.0, 16.4], [9.0, 22.6], [12.0, 27.7], [15.0, 31.9], [18.0, 35.0], [21.0, 37.6], [21.75, 38.1], [22.5, 25.2, "not fully relaxed"], [24.0, 24.1, "not fully relaxed"]], "PBEsol": [[0.0, -0.6], [3.0, 9.4], [6.0, 17.3], [9.0, 23.7], [12.0, 28.9], [15.0, 33.1], [18.0, 36.3], [21.0, 38.6], [22.5, 39.5], [23.25, 27.5, "not fully relaxed"], [24.0, 25.2, "not fully relaxed"]], "RPBE": [[0.0, -0.8], [3.0, 7.9], [6.0, 15.0], [9.0, 20.7], [12.0, 25.3], [15.0, 29.1], [18.0, 31.9], [21.0, 33.9], [21.75, 22.1, "not fully relaxed"], [22.5, 23.5, "not fully relaxed"], [24.0, 22.9, "not fully relaxed"]]}, "strength_GPa": {"r²SCAN": 38.1, "PBEsol": 39.5, "RPBE": 33.9}, "r²SCAN_at_the_highest_stress": {"mean_sideways_stress_GPa": 26.0, "shear_stress_on_the_plane_GPa": 0.0}, "r²SCAN_structures": {"most_stretched_bond": {"atoms": "Mo–Mo", "length_A": {"at_0_percent": 2.86, "at_the_highest_stress": 3.7}, "its_nearer_atom_from_a_boundary_A": 0.0}, "roomiest_hole": {"at_0_percent": {"radius_to_the_nearest_nucleus_A": 2.1, "that_atom's_first_distance_from_a_boundary_A": 2}, "at_the_highest_stress": {"radius_to_the_nearest_nucleus_A": 2.5, "that_atom's_first_distance_from_a_boundary_A": 0}, "at_24_percent_not_fully_relaxed": {"radius_to_the_nearest_nucleus_A": 3.3, "that_atom's_first_distance_from_a_boundary_A": 0}}, "largest_sideways_slip_between_neighbours_A": {"at_the_highest_stress": 0.3, "at_24_percent_not_fully_relaxed": 0.3}}}, "the_boundary_with_Si": {"strain_percent_and_stress_GPa": {"r²SCAN": [[0.0, 4.8], [3.0, 12.9], [6.0, 19.8], [9.0, 25.2], [12.0, 28.7], [12.75, 18.1, "not fully relaxed"], [13.5, 16.2, "not fully relaxed"], [15.0, 18.4, "not fully relaxed"]], "PBEsol": [[0.0, 4.9], [3.0, 13.3], [6.0, 20.3], [9.0, 25.9], [12.0, 30.1], [13.5, 31.1], [14.25, 21.7, "not fully relaxed"], [15.0, 18.8, "not fully relaxed"]], "RPBE": [[0.0, 4.2], [3.0, 11.7], [6.0, 18.0], [9.0, 22.9], [12.0, 26.3], [12.75, 16.2, "not fully relaxed"], [13.5, 14.6, "not fully relaxed"], [15.0, 16.6, "not fully relaxed"]]}, "strength_GPa": {"r²SCAN": 28.7, "PBEsol": 31.1, "RPBE": 26.3}, "r²SCAN_at_the_highest_stress": {"mean_sideways_stress_GPa": 18.5, "shear_stress_on_the_plane_GPa": 0.0}, "r²SCAN_structures": {"most_stretched_bond": {"atoms": "Mo–Mo", "length_A": {"at_0_percent": 3.0, "at_the_highest_stress": 3.71}, "its_nearer_atom_from_a_boundary_A": 0.0}, "roomiest_hole": {"at_0_percent": {"radius_to_the_nearest_nucleus_A": 2.1, "that_atom's_first_distance_from_a_boundary_A": 2}, "at_the_highest_stress": {"radius_to_the_nearest_nucleus_A": 2.3, "that_atom's_first_distance_from_a_boundary_A": 2}, "at_15_percent_not_fully_relaxed": {"radius_to_the_nearest_nucleus_A": 2.8, "that_atom's_first_distance_from_a_boundary_A": 0}}, "largest_sideways_slip_between_neighbours_A": {"at_the_highest_stress": 0.4, "at_15_percent_not_fully_relaxed": 0.4}}}, "result": {"strength_GPa": {"r²SCAN": 28.7, "PBEsol": 31.1, "RPBE": 26.3}, "change_from_the_clean_boundary_percent": {"r²SCAN": -24.5, "PBEsol": -21.4, "RPBE": -22.5}, "agreement": "The methods span 15% of the highest strength. In r²SCAN, PBEsol and RPBE it's weaker than the clean boundary."}, "structure": {"about": "The bicrystal at its highest stress, relaxed in r²SCAN, in Cartesian Å. Its boundaries began near 0.5 and 0.0 of its height.", "cell": [[4.462, 0.0, 0.0], [2.231, 3.864, 0.0], [0.0, 0.0, 31.192]], "atoms": ["Mo 3.35 1.93 30.99", "Mo 5.58 3.23 2.47", "Mo 3.35 1.94 3.16", "Mo 1.12 0.65 4.38", "Mo 5.58 3.22 5.24", "Mo 3.35 1.94 6.33", "Mo 1.12 0.65 7.28", "Mo 5.58 3.22 8.37", "Mo 3.35 1.94 9.30", "Mo 1.12 0.65 10.39", "Mo 5.58 3.22 11.30", "Mo 3.35 1.94 12.41", "Mo 1.12 0.65 13.30", "Mo 5.58 3.22 14.38", "Mo 3.35 1.93 15.39", "Mo 1.12 0.65 18.06", "Mo 3.35 1.94 18.76", "Mo 5.58 3.22 19.97", "Mo 1.12 0.65 20.83", "Mo 3.35 1.94 21.93", "Mo 5.58 3.22 22.87", "Mo 1.12 0.65 23.96", "Mo 3.35 1.94 24.90", "Mo 5.58 3.22 25.98", "Mo 1.12 0.65 26.90", "Mo 3.35 1.94 28.01", "Mo 5.58 3.22 28.89", "Mo 1.12 0.65 29.97", "Si 5.58 3.23 17.15", "Si 1.12 0.65 1.56"]}, "run_times": ["r²SCAN stresses of the perfect crystal, for its lattice, in VASP (1 atoms): 109 s on 16 vCPUs (AMD EPYC).", "PBEsol stresses of the perfect crystal, for its lattice, in VASP (1 atoms): 48 s on 16 vCPUs (AMD EPYC).", "RPBE stresses of the perfect crystal, for its lattice, in VASP (1 atoms): 51 s on 16 vCPUs (AMD EPYC).", "r²SCAN relaxation in VASP, 19 runs (30 atoms): 805 to 3,585 s each on 32 vCPUs (AMD EPYC, Intel Xeon).", "r²SCAN single point from other starting moments in VASP, 2 runs (30 atoms): 1,050 to 1,262 s each on 32 vCPUs (AMD EPYC, Intel Xeon).", "PBEsol relaxation in VASP, 19 runs (30 atoms): 503 to 2,017 s each on 32 vCPUs (AMD EPYC, Intel Xeon).", "RPBE relaxation in VASP, 19 runs (30 atoms): 385 to 2,738 s each on 32 vCPUs (AMD EPYC, Intel Xeon)."]}